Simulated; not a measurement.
{"formula": "Gd3Cu2Ge4", "space_group": "C2/m", "property": "plasma frequency and Fermi velocity", "method": {"name": "r²SCAN", "program": "The DFT code and BoltzTraP2 26.3.1", "known_error": "In our tests on 28 metals, its plasma frequencies missed the measured ones by 13% in the median and were mostly too high, most of all in the magnets Fe and FeSn, at 1.7 and 2.6 times the measured."}, "notes": ["BoltzTraP2 interpolated the bands from 353 irreducible k-points. The sums over the Fermi surface are at 300 K, without spin–orbit coupling. The plasma frequency is Drude's, unscreened. All electrons are taken to have one mean free path λ, which isn't calculated. Correlations that make electrons heavier are left out.", "These are the figures of the magnetic order that is given, and can change much with that order.", "The remaining notes are on the crystal's structure and ground state.", "r²SCAN can choose the wrong magnetic order in a metal."], "structure": {"cell": {"a": 10.837, "b": 4.164, "c": 8.18, "beta": 101.44}, "sites": [["Gd", "2a", 0, 0, 0], ["Gd", "4i", 0.3386, 0, 0.3321], ["Cu", "4i", 0.3899, 0, 0.7164], ["Ge", "4i", 0.0631, 0, 0.387], ["Ge", "4i", 0.2865, 0, 0.9395]], "relaxed_in": "r²SCAN", "starting_structure": "a guess, made by putting other elements into another crystal's structure, and relaxing or resizing it with learned potentials"}, "values": {"plasma_frequency_eV": 3.01, "rms_fermi_velocity_1e5_m_per_s": 4.94, "resistivity_times_mean_free_path_1e-16_ohm_m2": 28.6, "lowest_plasma_frequency_eV": 2.27, "highest_plasma_frequency_eV": 3.45, "resistivity_times_mean_free_path_along_best_axis_1e-16_ohm_m2": 22.3, "resistivity_times_mean_free_path_along_worst_axis_1e-16_ohm_m2": 45.4, "spin_polarisation_of_current_percent": 39}, "ground_state": {"method": "r²SCAN", "program": "dft", "energy_above_hull_meV_per_atom": 0, "magnetic_order": "ferromagnetic"}, "notes_on_the_results": {"notes": ["The plasma frequency is 3.45 eV along b, 3.19 at 16° from [10−1] and 2.27 along [101], with a root mean square of 3.01.", "The resistivity times λ is 22.3 × 10⁻¹⁶ Ω m² along b, 26.2 at 14° from [10−1] and 45.4 at 2° from [101], with a harmonic mean of 28.6.", "The mean plasma frequency is 2.51 eV for the majority spin and 1.67 eV for the minority spin, which add in squares. In these sums the two spins have 0.17 and 0.11 states per eV and atom, with root-mean-square velocities of 5.28 and 4.37 × 10⁵ m/s. With one relaxation time, the current's spin polarisation is 39%, in favour of the majority spin."]}, "run_times": {"this_property": ["r²SCAN single point with band energies, 3 runs (9 atoms, 480 k-points, spin-polarised): from 31 s (bands at 320 k-points) to 46 s (bands at 128 k-points) on 16 vCPUs, summing to 1.9 min.", "BoltzTraP2, band interpolation and Boltzmann transport, 2 runs (9 atoms, 8 bands): 4 s (128 irreducible k-points) and 4 s (353 irreducible k-points) on 4 vCPUs (AMD EPYC).", "Together these used 30 vCPU-minutes."]}}